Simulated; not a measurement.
{"series": "Reactions of Rh(C2H4)Cp in the gas: oxidative addition", "what_changes": "the other molecule", "about": "These values are gathered from the members' own records, and the series may have further members that aren't given here. A pair of members is compared in the methods that have both. The methods disagree on it if two put it in opposite orders, each by more than any stated margin, and it's otherwise too close to tell if one is within that margin. Signs are counted likewise. A percentage is null where the mean size is within the margin. Agreement between methods doesn't show that they're right.", "quantities": [{"quantity": "the reaction's enthalpy at 298 K, in kJ/mol", "methods_and_checks": ["Single points in def2-TZVPD in PySCF, on ωB97X-D3(BJ) structures (or in a few cases ωB97X-V's) that the learned potential OrbMol-v2 proposed, with harmonic thermal terms. Each is one reaction of free molecules in the gas, which was listed by rule, and the pair may react faster in another way. Against measurements on small molecules, ωB97M-V missed three of our five marks. Its reaction enthalpies are off by 7 kJ/mol on average (8%) in 27 cases with no transition metal, which passed, and by 20 (24%) in 14 with one, which missed. Its 16 rates of abstraction are off threefold on average, which passed. Its 12 other rates are off twentyfold, and their changes between like cases by 106%, which missed. The worst are its only two of transition metals: Ti(NMe2)4 with NH3 is ten million times too slow, for no known reason, and Fe(CO)4 with H2, which changes spin, 20,000 times too fast. Its 20 activation energies are off by 7 kJ/mol (42%), which missed. In that order CCSD(T), which lacks that Ti case, is off by 6%, 16%, elevenfold, eightfold and 21%. Four more cases have no calculated rate. Nearly all the rates are of silanes and germanes, and none is of Mo, W, Ru, Rh or Ir, nor of an exchange between centres, a silylation, an addition to an oxo or a transfer of O."], "members": [{"member": "Rh(C2H4)Cp + CH3CH2I → Rh(C2H4)(C2H5)CpI (Cp is cyclopentadienyl, C5H5)", "note": "Its own record has doubts.", "ωB97M-V": -145.8, "PW6B95-D3(BJ)": -146.1, "PBE0-D3(BJ)": -149.0, "r²SCAN-D4": -164.8}, {"member": "Rh(C2H4)Cp + CH3OH → RhH(C2H4)(CH3O)Cp (Cp is cyclopentadienyl, C5H5)", "note": "Its own record has doubts.", "ωB97M-V": -26.6, "PW6B95-D3(BJ)": -21.7, "PBE0-D3(BJ)": -27.3, "r²SCAN-D4": -61.0}, {"member": "Rh(C2H4)Cp + CH4 → RhH(C2H4)(CH3)Cp (Cp is cyclopentadienyl, C5H5)", "note": "Its own record has doubts.", "ωB97M-V": -26.0, "PW6B95-D3(BJ)": -16.9, "PBE0-D3(BJ)": -30.8, "r²SCAN-D4": -49.3}, {"member": "Rh(C2H4)Cp + Cl2 → Rh(C2H4)CpCl2 (Cp is cyclopentadienyl, C5H5)", "ωB97M-V": -309.8, "PW6B95-D3(BJ)": -307.9, "PBE0-D3(BJ)": -308.9, "r²SCAN-D4": -336.5}, {"member": "Rh(C2H4)Cp + GeH4 → RhH(C2H4)(GeH3)Cp (Cp is cyclopentadienyl, C5H5)", "note": "Its own record has doubts.", "ωB97M-V": -161.3, "PW6B95-D3(BJ)": -155.9, "PBE0-D3(BJ)": -170.0, "r²SCAN-D4": -180.5}, {"member": "Rh(C2H4)Cp + H2 → RhH2(C2H4)Cp (Cp is cyclopentadienyl, C5H5)", "note": "Its own record has doubts.", "ωB97M-V": -110.3, "PW6B95-D3(BJ)": -99.5, "PBE0-D3(BJ)": -115.9, "r²SCAN-D4": -129.0}, {"member": "Rh(C2H4)Cp + H2O → RhH(C2H4)Cp(OH) (Cp is cyclopentadienyl, C5H5)", "note": "Its own record has doubts.", "ωB97M-V": -15.9, "PW6B95-D3(BJ)": -10.8, "PBE0-D3(BJ)": -15.3, "r²SCAN-D4": -46.9}, {"member": "Rh(C2H4)Cp + H2S → RhH(C2H4)Cp(SH) (Cp is cyclopentadienyl, C5H5)", "note": "Its own record has doubts.", "ωB97M-V": -113.6, "PW6B95-D3(BJ)": -110.8, "PBE0-D3(BJ)": -122.6, "r²SCAN-D4": -139.7}, {"member": "Rh(C2H4)Cp + HBr → RhH(C2H4)CpBr (Cp is cyclopentadienyl, C5H5)", "note": "Its own record has doubts.", "ωB97M-V": -153.6, "PW6B95-D3(BJ)": -150.1, "PBE0-D3(BJ)": -158.4, "r²SCAN-D4": -174.4}, {"member": "Rh(C2H4)Cp + HCl → RhH(C2H4)CpCl (Cp is cyclopentadienyl, C5H5)", "note": "Its own record has doubts.", "ωB97M-V": -128.8, "PW6B95-D3(BJ)": -124.7, "PBE0-D3(BJ)": -132.0, "r²SCAN-D4": -151.8}, {"member": "Rh(C2H4)Cp + HF → RhH(C2H4)CpF (Cp is cyclopentadienyl, C5H5)", "note": "Its own record has doubts.", "ωB97M-V": -48.9, "PW6B95-D3(BJ)": -44.2, "PBE0-D3(BJ)": -45.6, "r²SCAN-D4": -80.3}, {"member": "Rh(C2H4)Cp + HI → RhH(C2H4)CpI (Cp is cyclopentadienyl, C5H5)", "note": "Its own record has doubts.", "ωB97M-V": -172.6, "PW6B95-D3(BJ)": -171.0, "PBE0-D3(BJ)": -180.7, "r²SCAN-D4": -192.7}, {"member": "Rh(C2H4)Cp + N2H4 → Rh(C2H4)(NH2)2Cp (Cp is cyclopentadienyl, C5H5)", "note": "Its own record has doubts.", "ωB97M-V": -88.6, "PW6B95-D3(BJ)": -88.6, "PBE0-D3(BJ)": -89.9, "r²SCAN-D4": -134.7}, {"member": "Rh(C2H4)Cp + NH3 → RhH(C2H4)(NH2)Cp (Cp is cyclopentadienyl, C5H5)", "note": "Its own record has doubts.", "ωB97M-V": -4.8, "PW6B95-D3(BJ)": 1.6, "PBE0-D3(BJ)": -7.3, "r²SCAN-D4": -32.0}, {"member": "Rh(C2H4)Cp + PH3 → RhH(C2H4)(PH2)Cp (Cp is cyclopentadienyl, C5H5)", "note": "Its own record has doubts.", "ωB97M-V": -122.6, "PW6B95-D3(BJ)": -120.5, "PBE0-D3(BJ)": -135.9, "r²SCAN-D4": -151.0}, {"member": "Rh(C2H4)Cp + Si2H6 → Rh(C2H4)(SiH3)2Cp (Cp is cyclopentadienyl, C5H5)", "ωB97M-V": -224.1, "PW6B95-D3(BJ)": -215.6, "PBE0-D3(BJ)": -224.4, "r²SCAN-D4": -233.5}, {"member": "Rh(C2H4)Cp + SiH2Cl2 → Rh(SiH2Cl)(C2H4)CpCl (Cp is cyclopentadienyl, C5H5)", "note": "Its own record has doubts.", "ωB97M-V": -125.7, "PW6B95-D3(BJ)": -125.9, "PBE0-D3(BJ)": -132.5, "r²SCAN-D4": -139.4}, {"member": "Rh(C2H4)Cp + SiH2Cl2 → RhH(SiHCl2)(C2H4)Cp (Cp is cyclopentadienyl, C5H5)", "note": "Its own record has doubts.", "ωB97M-V": -199.1, "PW6B95-D3(BJ)": -192.2, "PBE0-D3(BJ)": -207.8, "r²SCAN-D4": -216.7}, {"member": "Rh(C2H4)Cp + SiH4 → RhH(C2H4)(SiH3)Cp (Cp is cyclopentadienyl, C5H5)", "note": "Its own record has doubts.", "ωB97M-V": -165.1, "PW6B95-D3(BJ)": -158.7, "PBE0-D3(BJ)": -174.7, "r²SCAN-D4": -184.7}, {"member": "Rh(C2H4)Cp + SiHCl3 → RhH(SiCl3)(C2H4)Cp (Cp is cyclopentadienyl, C5H5)", "note": "Its own record has doubts.", "ωB97M-V": -206.9, "PW6B95-D3(BJ)": -199.5, "PBE0-D3(BJ)": -214.3, "r²SCAN-D4": -222.7}], "agreement": {"margin": 4.0, "all methods": {"on_each_member's_sign": {"agree": 19, "disagree": 0, "too_close_to_tell": 1}, "on_each_pair's_order": {"agree": 180, "disagree": 2, "too_close_to_tell": 8}}, "PW6B95-D3(BJ) against ωB97M-V": {"on_each_member's_sign": {"agree": 19, "disagree": 0, "too_close_to_tell": 1}, "on_each_pair's_order": {"agree": 184, "disagree": 0, "too_close_to_tell": 6}, "mean_difference": 4.56, "mean_absolute_difference_as_percent_of_the_mean_size": 3.6, "mean_absolute_difference_in_changes_between_members_as_percent_of_their_mean_size": 4.1}, "PBE0-D3(BJ) against ωB97M-V": {"on_each_member's_sign": {"agree": 20, "disagree": 0}, "on_each_pair's_order": {"agree": 184, "disagree": 0, "too_close_to_tell": 6}, "mean_difference": -4.66, "mean_absolute_difference_as_percent_of_the_mean_size": 4.0, "mean_absolute_difference_in_changes_between_members_as_percent_of_their_mean_size": 5.6}, "r²SCAN-D4 against ωB97M-V": {"on_each_member's_sign": {"agree": 20, "disagree": 0}, "on_each_pair's_order": {"agree": 181, "disagree": 1, "too_close_to_tell": 8}, "mean_difference": -23.6, "mean_absolute_difference_as_percent_of_the_mean_size": 18.5, "mean_absolute_difference_in_changes_between_members_as_percent_of_their_mean_size": 10.2}}}, {"quantity": "the enthalpy of the fastest path's highest saddle over the free reactants at 298 K, in kJ/mol", "methods_and_checks": ["Single points in def2-TZVPD in PySCF, on ωB97X-D3(BJ) structures (or in a few cases ωB97X-V's) that the learned potential OrbMol-v2 proposed, with harmonic thermal terms. Each is one reaction of free molecules in the gas, which was listed by rule, and the pair may react faster in another way. Against measurements on small molecules, ωB97M-V missed three of our five marks. Its reaction enthalpies are off by 7 kJ/mol on average (8%) in 27 cases with no transition metal, which passed, and by 20 (24%) in 14 with one, which missed. Its 16 rates of abstraction are off threefold on average, which passed. Its 12 other rates are off twentyfold, and their changes between like cases by 106%, which missed. The worst are its only two of transition metals: Ti(NMe2)4 with NH3 is ten million times too slow, for no known reason, and Fe(CO)4 with H2, which changes spin, 20,000 times too fast. Its 20 activation energies are off by 7 kJ/mol (42%), which missed. In that order CCSD(T), which lacks that Ti case, is off by 6%, 16%, elevenfold, eightfold and 21%. Four more cases have no calculated rate. Nearly all the rates are of silanes and germanes, and none is of Mo, W, Ru, Rh or Ir, nor of an exchange between centres, a silylation, an addition to an oxo or a transfer of O."], "members": [{"member": "Rh(C2H4)Cp + CH3CH2I → Rh(C2H4)(C2H5)CpI (Cp is cyclopentadienyl, C5H5)", "note": "Its own record has doubts.", "ωB97M-V": 14.0, "PW6B95-D3(BJ)": 2.1, "PBE0-D3(BJ)": -0.4, "r²SCAN-D4": -16.2}, {"member": "Rh(C2H4)Cp + CH3OH → RhH(C2H4)(CH3O)Cp (Cp is cyclopentadienyl, C5H5)", "note": "Its own record has doubts.", "ωB97M-V": 24.4, "PW6B95-D3(BJ)": 26.3, "PBE0-D3(BJ)": 17.9, "r²SCAN-D4": -13.4}, {"member": "Rh(C2H4)Cp + CH4 → RhH(C2H4)(CH3)Cp (Cp is cyclopentadienyl, C5H5)", "note": "Its own record has doubts.", "ωB97M-V": 0.5, "PW6B95-D3(BJ)": 8.1, "PBE0-D3(BJ)": -7.0, "r²SCAN-D4": -19.2}, {"member": "Rh(C2H4)Cp + H2O → RhH(C2H4)Cp(OH) (Cp is cyclopentadienyl, C5H5)", "note": "Its own record has doubts.", "ωB97M-V": 35.4, "PW6B95-D3(BJ)": 37.2, "PBE0-D3(BJ)": 29.7, "r²SCAN-D4": 0.6}, {"member": "Rh(C2H4)Cp + HF → RhH(C2H4)CpF (Cp is cyclopentadienyl, C5H5)", "note": "Its own record has doubts.", "ωB97M-V": 21.4, "PW6B95-D3(BJ)": 22.8, "PBE0-D3(BJ)": 17.8, "r²SCAN-D4": -13.9}, {"member": "Rh(C2H4)Cp + NH3 → RhH(C2H4)(NH2)Cp (Cp is cyclopentadienyl, C5H5)", "note": "Its own record has doubts.", "ωB97M-V": 31.6, "PW6B95-D3(BJ)": 34.7, "PBE0-D3(BJ)": 23.2, "r²SCAN-D4": 1.0}, {"member": "Rh(C2H4)Cp + SiHCl3 → RhH(SiCl3)(C2H4)Cp (Cp is cyclopentadienyl, C5H5)", "note": "Its own record has doubts.", "ωB97M-V": -23.7, "PW6B95-D3(BJ)": -26.0, "PBE0-D3(BJ)": -26.6, "r²SCAN-D4": -28.3}], "agreement": {"margin": 4.0, "all methods": {"on_each_member's_sign": {"agree": 1, "disagree": 4, "too_close_to_tell": 2}, "on_each_pair's_order": {"agree": 16, "disagree": 1, "too_close_to_tell": 4}}, "PW6B95-D3(BJ) against ωB97M-V": {"on_each_member's_sign": {"agree": 5, "disagree": 0, "too_close_to_tell": 2}, "on_each_pair's_order": {"agree": 18, "disagree": 1, "too_close_to_tell": 2}, "mean_difference": 0.229, "mean_absolute_difference_as_percent_of_the_mean_size": 19.9, "mean_absolute_difference_in_changes_between_members_as_percent_of_their_mean_size": 27.9}, "PBE0-D3(BJ) against ωB97M-V": {"on_each_member's_sign": {"agree": 5, "disagree": 0, "too_close_to_tell": 2}, "on_each_pair's_order": {"agree": 19, "disagree": 0, "too_close_to_tell": 2}, "mean_difference": -7.0, "mean_absolute_difference_as_percent_of_the_mean_size": 32.5, "mean_absolute_difference_in_changes_between_members_as_percent_of_their_mean_size": 18.4}, "r²SCAN-D4 against ωB97M-V": {"on_each_member's_sign": {"agree": 1, "disagree": 3, "too_close_to_tell": 3}, "on_each_pair's_order": {"agree": 16, "disagree": 0, "too_close_to_tell": 5}, "mean_difference": -27.6, "mean_absolute_difference_as_percent_of_the_mean_size": 127.8, "mean_absolute_difference_in_changes_between_members_as_percent_of_their_mean_size": 54.2}}}]}